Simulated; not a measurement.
{"reaction": "WH2(O)F2 + H2 → WH3(O)F + HF", "what": "Hydrogenolysis in the gas: one H of H2 takes the place of F on W, and that leaves with the other.", "about": "One reaction of two uncharged molecules in the gas. The first is a precursor for atomic layer or chemical vapour deposition, a fragment of one or the product of its earlier exchanges, and the other a co-reactant, etchant, by-product or radical that it may meet. Such reactions run where doses overlap, and are only analogues of those on a surface. The reaction was listed by rule, so the same pair may react faster in another way, and its molecules may never have been made. Each is taken as a monomer, though some, such as BH3 and many of Al's, dimerise. Formulas show which atoms are joined, and no multiple bonds.", "method": {"program": "PySCF 2.15.1, in Gaussian basis sets with density fitting. Elements beyond Kr have scalar-relativistic core potentials, and lighter ones no relativity.", "search": "The learned potential OrbMol-v2 searched each molecule's shapes, conformers and spins. It sought the path from random guesses with the bonds half made, and by drawing the free molecules together, and followed each saddle down on both sides. Isomers of one complex are taken to interconvert freely.", "structures": "The lowest few forms of each molecule and the lowest path's saddles were relaxed in ωB97X-D3(BJ), in def2-TZVP with def2-SVP on C and H. So were that path's intermediates, and the reactants' complex and the deepest one where the potential binds them by over 34 kJ/mol, in one whole spin. That functional also gave the harmonic vibrations (by finite differences), the dipoles, the Mayer bond orders and the Hirshfeld charges, whose free atoms are spherical, spin-restricted Hartree–Fock ones. A structure that is marked as repeated is ωB97X-V's instead, as are its vibrations.", "energies": "Single points on those structures in def2-TZVPD, with no counterpoise correction. ωB97M-V is the main method, and each molecule has the spin that is lowest in it. Open shells are unrestricted, and so is a singlet saddle, pair's complex or molecule with a partly filled d shell, where ωB97X-D3(BJ) finds that lower. Those states were tested for stability only in that functional, from which the others start. The d⁰ molecules of Cr, Ru and Os were tested too, unless a doubt says otherwise, but are taken as open shells only where all four functionals prefer that by 8 kJ/mol or more, since exact exchange favours it. Other singlet molecules are restricted and untested. r²SCAN has no exact exchange, and usually puts barriers too low. Spin–orbit coupling is left out, but for the levels of free O, OH and halogen atoms, which are from separate first-order PBE0 runs in our DFT code.", "CCSD(T)": "On restricted Hartree–Fock orbitals with a frozen core, in def2-TZVPP, plus MP2's change on going to def2-QZVPP. It isn't extrapolated to a complete basis. Transition metals' outer s and p shells, and the d shells of Ga to Br and In to I, are correlated in these valence bases with no counterpoise correction, which overbinds their saddles and complexes (by up to 26 kJ/mol, or 39%, in a few tests in MP2).", "thermal_terms": "Ideal gases at 1 bar, of rigid rotors with unscaled harmonic vibrations, each in one conformer. The entropy of modes under about 100 cm⁻¹ is damped by Grimme's formula. All the methods share these terms.", "rates": "Transition-state theory from the free reactants over each saddle, with Eckart's tunnelling. That is in series with their meeting, as hard spheres 5 Å across, and with the products' parting, by detailed balance with such a meeting (or for a single product, with its falling apart at kT/h). They're forward rates, in the limit of high pressure, with any complex in a steady state. An error of 10 kJ/mol changes one eightfold at 300 °C. The shared entropies' error can be tenfold too, and isn't in the spread."}, "known_errors": ["Against measurements on small molecules, ωB97M-V missed three of our five marks. Its reaction enthalpies are off by 7 kJ/mol on average (8%) in 27 cases with no transition metal, which passed, and by 20 (24%) in 14 with one, which missed. Its 16 rates of abstraction are off threefold on average, which passed. Its 12 other rates are off twentyfold, and their changes between like cases by 106%, which missed. The worst are its only two of transition metals: Ti(NMe2)4 with NH3 is ten million times too slow, for no known reason, and Fe(CO)4 with H2, which changes spin, 20,000 times too fast. Its 20 activation energies are off by 7 kJ/mol (42%), which missed. In that order CCSD(T), which lacks that Ti case, is off by 6%, 16%, elevenfold, eightfold and 21%. Four more cases have no calculated rate. Nearly all the rates are of silanes and germanes, and none is of Mo, W, Ru, Rh or Ir, nor of an exchange between centres, a silylation, an addition to an oxo or a transfer of O.", "In 47 random cases with a rate, most of them small, a separate search from other random starts gave one over ten times higher in 1 (2%), by 300,000 times, and over ten times lower in 2.", "DFT refines only the potential's lowest saddle for a stage, unless that fails. "], "molecules": {"WH2(O)F2": {"spin": "singlet", "reacting_bonds": ["W–F 1.87 Å, order 0.96"], "charges_e": ["W +0.80"], "dipole_D": 0.5, "symmetry_number": 1}, "H2": {"spin": "singlet", "reacting_bonds": ["H–H 0.76 Å, order 1.00"], "dipole_D": 0.0, "symmetry_number": 2}, "WH3(O)F": {"spin": "singlet", "reacting_bonds": ["W–H 1.69 Å, order 0.96"], "charges_e": ["W +0.67"], "dipole_D": 1.24, "symmetry_number": 1}, "HF": {"spin": "singlet", "reacting_bonds": ["H–F 0.93 Å, order 0.97"], "dipole_D": 1.9, "symmetry_number": 1}}, "reaction_enthalpy_at_298_K_kJ_mol": {"ωB97M-V": 79.2, "PW6B95-D3(BJ)": 82.4, "PBE0-D3(BJ)": 74.0, "r²SCAN-D4": 98.2, "CCSD(T)": 72.5, "range": "25.7 kJ/mol, 32% of their mean size", "signs": "agree"}, "of_which_zero_point_kJ_mol": 11.7, "reaction_entropy_at_298_K_J_mol_K": 22.3, "ωB97M-V_reaction_free_energy_at_1_bar_kJ_mol": {"100 °C": 70.9, "200 °C": 69.0, "300 °C": 67.3, "400 °C": 65.7}, "paths": [{"whole_spin": "singlet", "tries": 192, "path": "The lowest found. A lower one may exist.", "stages": [{"repeated": "So it was repeated in ωB97X-V, which gave any structure and vibrations here. ", "saddle_between": "the reactants' complex and the products' complex, by descents in DFT", "imaginary_mode_cm-1": "790i", "enthalpy_over_the_free_reactants_at_298_K_kJ_mol": {"ωB97M-V": 112.0, "PW6B95-D3(BJ)": 112.0, "PBE0-D3(BJ)": 98.7, "r²SCAN-D4": 103.7, "CCSD(T)": 109.3, "range": "13.3 kJ/mol, 12% of their mean size", "signs": "agree"}, "of_which_zero_point_kJ_mol": 12.9, "entropy_at_298_K_J_mol_K": -115.3, "parting": ["W–F 2.17 Å, order 0.42", "H–H 1.03 Å, order 0.37"], "forming": ["W–H 1.84 Å, order 0.56", "H–F 1.17 Å, order 0.42"], "other_bonds_between_the_two": ["W–H 1.99 Å, order 0.22"], "charge_on_the_first_reactants_atoms_e": -0.09, "structure_Å": "W 0.00 0.00 0.00; F 1.72 0.48 -0.59; F -0.24 -0.07 -2.15; H -1.32 0.94 0.50; H 0.25 1.23 1.11; O 0.05 -1.25 1.11; H -1.19 -0.39 -1.55; H -1.66 -0.48 -0.64"}]}], "rates": {"°C": [100, 200, 300, 400], "log10_rate_constant_cm3_per_molecule_and_s": {"ωB97M-V": [-28.0, -24.6, -22.5, -20.9], "PW6B95-D3(BJ)": [-28.0, -24.6, -22.5, -20.9], "PBE0-D3(BJ)": [-26.1, -23.2, -21.2, -19.9], "r²SCAN-D4": [-26.8, -23.7, -21.7, -20.3], "CCSD(T)": [-27.6, -24.3, -22.2, -20.7], "range": [1.9, 1.4, 1.3, 1.0]}, "ωB97M-V_log10_chance_per_collision": [-19.2, -15.9, -13.7, -12.2], "ωB97M-V_limited_at_300_°C_by": "a saddle", "ωB97M-V_tunnelling_factor_at_the_highest_saddle": [1.5, 1.3, 1.2, 1.1]}, "run_times": ["search over shapes, conformers and spins, with the learned potential OrbMol-v2, 4 runs (2 to 6 atoms): 12 to 15 s each on 4 vCPUs (AMD EPYC, Intel Xeon).", "ωB97X-D3(BJ) relaxations and vibrations, and single points in four functionals, in PySCF, 3 runs (6 atoms): 107 to 171 s each on 8 vCPUs (AMD EPYC).", "search for forms with the ligands in other places, with the learned potential OrbMol-v2, 2 runs (6 atoms): 28 to 33 s each on 4 vCPUs (AMD EPYC).", "ωB97X-D3(BJ) relaxations and vibrations, and single points in four functionals, in PySCF, 3 runs (2 to 6 atoms): 8 to 103 s each on 4 vCPUs (AMD EPYC).", "search for a reaction's path, with the learned potential OrbMol-v2, 2 runs (8 atoms): 155 to 263 s each on 16 vCPUs (AMD EPYC).", "ωB97X-D3(BJ) saddle search and vibrations, and single points in four functionals, in PySCF (8 atoms): 783 s on 8 vCPUs (Intel Xeon).", "ωB97X-V saddle search and vibrations, and single points in four functionals, in PySCF (8 atoms): 1,109 s on 16 vCPUs (Intel Xeon).", "CCSD(T) in a triple-zeta basis, and MP2 in that and a quadruple-zeta one, in PySCF, 2 runs (6 to 8 atoms): 212 to 273 s each on 8 vCPUs (AMD EPYC).", "CCSD(T) in a triple-zeta basis, and MP2 in that and a quadruple-zeta one, in PySCF, 3 runs (2 to 6 atoms): 4 to 126 s each on 4 vCPUs (AMD EPYC)."]}